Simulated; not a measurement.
{"formula": "La4Ir3Ga16", "space_group": "P4/mmm", "property": "orbital make-up of the electronic states", "method": {"name": "r²SCAN, with Löwdin's projections of the states", "program": "our DFT code", "known_error": "In our tests on 61 crystals, our DFT code and VASP agreed within 0.05 eV on a centre and 1 point on a share nine times in ten, but another choice of orbitals often changes a share by 10 to 60% of itself, and typically moves a centre by 0.1 eV, or by 0.3 for an early metal's d and 0.7 for a metal's p."}, "notes": ["Our DFT code projects the states on free atoms' orbitals, made orthogonal by Löwdin's method, and our own script averages over energy, so counts and shares are approximate.", "A shell's centre is the mean energy of the middle 80% of its filled states, over all its element's atoms, and its marks are the means around their 10% and 90% points. Its count includes its share of the bonds, so a formally empty shell has one too.", "Energies are from the Fermi level, and states are counted down to −12 eV, or −17 for La 5d, Ga 4s and Ga 4p. A shell may have gaps between its marks, so its centre is a mean and needn't be a level. Weight in a distant band can pull a mark far out, and the centre too.", "Densities of states are of both spins, and are converged to about 5%, except beside narrow peaks and in dips. Those at the Fermi level are averaged over about 0.1 eV, so beside a steep edge they take in its tail.", "The rest of the states lies in shells that aren't named, such as most elements' outer s, or in no orbital, as between the atoms. Most metals' empty p shells aren't projected on, so their neighbours' counts and shares take in part of that weight.", "The d shell of La is wide enough to take in part of the neighbours' states, so its weight in the filled states and at the Fermi level can be too high.", "The f shell of La is empty in the free atom, so its count is mixed in from other states, and its weight in the filled states and at the Fermi level depends much on the projection.", "These states are calculated without spin–orbit coupling, which would split Ir 5d."], "structure": {"cell": {"a": 6.253, "c": 11.459}, "sites": [["La", "4i", 0, 0.5, 0.1965], ["Ir", "1a", 0, 0, 0], ["Ir", "2e", 0, 0.5, 0.5], ["Ga", "2g", 0, 0, 0.2255], ["Ga", "2h", 0.5, 0.5, 0.1893], ["Ga", "4j", 0.2892, 0.2892, 0], ["Ga", "8r", 0.2453, 0.2453, 0.3857]], "relaxed_in": "r²SCAN", "starting_structure": "a guess, made by putting other elements into a known structure and scaling its cell"}, "values": {"filled_shells": {"La 5d": {"electrons_per_atom": 2.5, "centre_eV": -2.69, "lower_mark_eV": -6.8, "upper_mark_eV": -0.6}, "La 4f": {"electrons_per_atom": 0.2, "centre_eV": -1.55, "lower_mark_eV": -4.8, "upper_mark_eV": -0.3}, "Ir 5d": {"electrons_per_atom": 8.0, "centre_eV": -2.96, "lower_mark_eV": -5.1, "upper_mark_eV": -1.3}, "Ga 4s": {"electrons_per_atom": 1.1, "centre_eV": -6.27, "lower_mark_eV": -9.3, "upper_mark_eV": -2.8}, "Ga 4p": {"electrons_per_atom": 2.0, "centre_eV": -3.28, "lower_mark_eV": -9.3, "upper_mark_eV": -0.7}}, "states_at_the_fermi_level_per_eV_per_atom": 0.16, "mean_states_per_eV_per_atom_in_ranges_from_the_fermi_level": {"−1.5 to 0 eV": 0.51, "−0.3 to 0 eV": 0.24, "0 to 0.3 eV": 0.15, "0 to 1.5 eV": 0.34}, "shares_at_the_fermi_level_percent": {"Ga 4p": 51, "La 5d": 17, "Ir 5d": 12, "Ga 4s": 10, "La 4f": 6, "the rest": 4}, "states_at_the_fermi_level_per_eV_per_atom_of_its_element": {"La 5d": 0.16, "La 4f": 0.058, "Ir 5d": 0.16, "Ga 4s": 0.025, "Ga 4p": 0.12}}, "ground_state": {"method": "r²SCAN", "program": "our DFT code", "energy_above_hull_meV_per_atom": 22, "magnetic_order": "none"}, "notes_on_the_results": {"notes": ["Within 1.5 eV of the Fermi level the density of states, per eV and atom and averaged over about 0.1 eV, is highest (0.87) at −1.40 eV. It stays above half of that from −1.88 to −0.33 eV, which reaches beyond those 1.5 eV. Within 1.5 eV of the Fermi level it is lowest (0.15) at +0.05 eV."]}, "run_times": {"this_property": ["Our DFT code, r²SCAN single point with density of states (23 atoms, 108 k-points, 726-point k-mesh for the density of states): 1.8 min on 16 vCPUs (Intel Xeon)."]}}